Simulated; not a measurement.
{"formula": "Fr2AgF6", "space_group": "I4/mmm", "property": "magnetic ground state among collinear orders", "method": {"name": "r²SCAN", "program": "dft", "known_error": "On insulators without a U in our tests, it told rightly whether a magnet has a net moment or is an antiferromagnet in 124 of 135, missed measured ordered moments by 0.4 μB on average, and gave an order to 9 of 22 that really have none."}, "notes": ["The moments are spins alone, and a site's is that within a sphere whose radius is about 0.4 of its atom's shortest bond.", "A label such as F2 counts that element's sites, in the structure's order.", "The values with spin–orbit coupling rest on a further run, with no atom moved and the spins started along c. All the others leave it out.", "Nearly all the compounds of Fr from which the hull is built are copies of like elements' compounds, so a missing competing phase is likelier than usual."], "caution": "Some of these results are doubtful; see the notes after them.", "values": {"magnetic_order": "antiferromagnetic", "kind_of_order_is_decided_in_this_method": false, "net_moment_μB_per_formula_unit": 0.0, "site_moments_μB": {"Ag": [0.38, -0.38], "F2": [0.16, -0.16]}, "with_spin_orbit": {"sizes_of_spin_moments_μB": {"Ag": 0.38, "F": {"from": 0.02, "to": 0.16}}}, "without_it_on_the_same_k_points": {"sizes_of_spin_moments_μB": {"Ag": 0.38, "F": {"from": 0.02, "to": 0.16}}}, "list_of_orders_from_another_structure_or_filling": [{"order": "the ground state's order (spins opposed in half of the Ag–Ag pairs at 6.48 Å)", "energy_meV_per_magnetic_atom": -0.5}, {"order": "parallel spins", "energy_meV_per_magnetic_atom": 0}, {"order": "spins opposed in all of the Ag–Ag pairs at 6.48 Å", "energy_meV_per_magnetic_atom": 0.5}]}, "structure": {"cell": {"a": 6.676, "c": 8.892}, "sites": [["Fr", "4d", 0, 0.5, 0.25], ["Ag", "2a", 0, 0, 0], ["F", "4e", 0, 0, 0.2134], ["F", "8h", 0.2144, 0.2144, 0]], "relaxed_in": "r²SCAN", "starting_structure": "a guess, made by putting other elements into another crystal's structure, with its cell estimated from like compounds, by learned potentials and a fit to DFT's volumes"}, "ground_state": {"method": "r²SCAN", "program": "dft", "energy_above_hull_meV_per_atom": 0}, "notes_on_the_results": {"notes": ["By their coarse meshes of k-points, the list's energies can be several meV off.", "The runs in the list of orders had another structure, spin state or filling of the orbitals than the ground state, so their energies don't measure the coupling of its spins.", "The crystal's relaxation began in space group Fm-3m with 9 atoms in the primitive cell, and didn't keep that symmetry.", "The magnetic order is undecided, since the lowest states are too close to rank with confidence. One of them has a net moment of 1.0 μB per formula unit, and the values are for another. Spins are opposed in half of the Ag–Ag pairs at 6.48 Å and in all at 6.68 Å. The spins form alternating (1 −1 0) layers, 4.7 Å apart. In the usual cubic axes of the undistorted crystal, they are (100) layers. With its spins parallel, the net moment is 1.00 μB per formula unit, which counts the spin outside the spheres too.", "This is the lowest state found from 12 collinear starts. The list's distances and energies, per Ag, are from rougher runs with fewer k-points, on one structure close to the final one. With the two compared states relaxed and with the full k-points, this state lies 0.5 meV per Ag below parallel spins. In the rougher runs, an opposed order at −0.5 meV per Ag has a gap in r²SCAN that is 0.10 eV wider than parallel spins'.", "The starting structure's symmetry leaves electrons in a partly filled degenerate level, so strains that split it were tried too, and led to this state.", "Parallel spins gain 130 meV per Ag on leaving the crystal's symmetry, under which the electrons share a degenerate level's orbitals equally. That comes from filling some of those orbitals rather than others, together with the distortion, and mostly from the filling if the atoms hardly move. The comparison of the orders allows for it.", "Without a U, the gap in r²SCAN of a compound with moments on an open d shell can be several times too narrow."]}}